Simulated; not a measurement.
{"property": "how strain changes a point defect's energies", "host": "3C-SiC", "formula": "SiC", "defect": "C on a site of Si paired with a vacancy of Si", "symbol": "C_Si–v_Si", "method": "Plane-wave PAW DFT, in a supercell of 256 sites with one k-point away from Γ, Gaussian smearing of 0.01 eV and no symmetry, at 0 K and without vibrations, dispersion or spin–orbit coupling. Each charge starts from its own lowest site, structure and spin, which a search of many sites, rebonded shapes and random moves had found in r²SCAN and HSE06, without strain and with an older build. Other low shapes or spins were tried again here, and any that came lower was taken. HSE06 relaxed the atoms to 0.005 eV/Å without strain, and to 0.01 at each strain of the series. DD-r²SCAN and r²SCAN each moved the atoms again, without strain. Each method has its own lattice and elastic constants, and its cutoff's middle is 390 eV in HSE06, 450 eV in DD-r²SCAN and 450 eV in r²SCAN. DD-r²SCAN is a dielectric-dependent global hybrid on r²SCAN, whose 15.3% of exact exchange is the inverse of r²SCAN's optical permittivity. G₀W₀ gives only the slope of the host's gap, on r²SCAN's orbitals and lattice and among 6×6×6 k-points. Each relaxed cell was searched for lower electronic states, with an open shell's net spin held. A strained one starts from the unstrained structure and magnetic order, so another form may come lower under strain. Dipoles come from the stress less the perfect supercell's, averaged over the defect's own symmetry. Charged formation energies have Kumagai and Oba's correction, with r²SCAN's static permittivity and its slope in the strain. Their dipoles take the band edge's own slope, in place of the program's estimated offset.", "known_error": "Against measurements, and as a share of their mean size, HSE06 missed the volumes of 12 dopants in Si, Ge, GaAs and diamond by 20% on average, the pressure shifts of 16 levels in Si, Ge, GaAs and InP by 19%, and the traceless dipoles of 6 defects in Si and diamond by 26%, with every clear sign right. Most of those levels' shifts are largely the band's own. No other host was checked, and so no oxide or nitride.", "definitions": "Strain and stress are positive in tension. The conventional cell's a lies along x and its b in the plane of x and y, and tensors are listed as xx, yy, zz, yz, xz and xy. The elastic dipole is minus the formation energy's slope in the strain, with the atoms' chemical potentials fixed. The relaxation volume is that energy's slope in the pressure, where 1 Å³ is 6.24 meV/GPa. It's the crystal's change of volume at a fixed number of sites. An atom's listed neighbours are only its nearest, and may leave out bonds that are over about a tenth longer. So these volumes and the series leave out the new site that a vacancy's atom may take elsewhere, which its formation volume and enthalpy would include. A charged defect's values depend on where its electrons go, and have the Fermi level tied to the valence band's top unless they name the conduction band. Where a strain splits either edge, dipoles and slopes take its mean, while the series takes the highest valence state and the lowest conduction one. Under biaxial strain the crystal is a film on the named plane with a free face, and under uniaxial stress a bar along the named direction with free sides, both by linear elasticity. Slopes are for the printed orientation under each equivalent plane or direction. The series takes at each sign the one that lowers the energy most, as if the defect could turn. Each charge is oriented and turned by itself, so the difference of two charges' printed slopes needn't be a level's.", "notes": ["At the charge 0: Another spin lay close in the search, so the spin is uncertain.", "At the charge -1: Another spin lay close in the search, so the spin is uncertain.", "By the search it can also take the charge +1, at which it wasn't strained."], "host_crystal": {"space_group": "F-43m", "a_b_c_Å": {"HSE06": [4.349, 4.349, 4.349], "DD-r²SCAN": [4.344, 4.344, 4.344], "r²SCAN": [4.357, 4.357, 4.357]}, "volume_per_atom_Å3": {"HSE06": 10.28, "DD-r²SCAN": 10.25, "r²SCAN": 10.34}, "bulk_modulus_GPa": {"HSE06": 232, "DD-r²SCAN": 235, "r²SCAN": 226}, "elastic_constants_in_HSE06_GPa": {"C11": 416, "C12": 140, "C44": 259}, "band_gap_eV": {"HSE06": 2.22, "DD-r²SCAN": 2.6, "r²SCAN": 1.72}, "gap_under_pressure_meV_per_GPa": {"HSE06": -2.6, "DD-r²SCAN": -1.9, "r²SCAN": -2.8, "G₀W₀": -0.7}, "dipole_to_add_per_unit_charge_for_the_conduction_band_in_HSE06_eV": [-0.6, -0.6, -0.6, 0.0, 0.0, 0.0]}, "states": [{"charge": 0, "net_spin_μB": 0, "structure_in_HSE06": {"point_group_within_0.04_Å": "m", "in_words": "One C has 4 C at 1.56 to 1.67 Å, and lies on a site of Si, which in the perfect crystal has 4 neighbours at a mean 1.88 Å. A site of Si, which in the perfect crystal has 4 neighbours at a mean 1.88 Å, is empty, with 4 C at 2.06 to 2.20 Å from its middle. The host's other largest moves are C by 0.41 Å. The largest moments, in μB, are -0.56 on C, 0.55 on C, 0.55 on C and -0.54 on C.", "nearest_atoms_Å": ["C 0.00 1.10 1.10", "C 1.03 0.27 0.27", "C -0.96 2.04 0.12", "C -0.96 0.12 2.04", "C 0.97 2.07 2.07", "C -1.18 -2.31 0.09", "C -1.18 0.09 -2.31", "C 1.17 -2.31 -2.31"]}, "Bader_charges_and_volumes_in_HSE06": "C +0.10 e and 6.9 Å³; the perfect host's C -2.86 e and 16.3 Å³; the perfect host's Si +2.86 e and 4.3 Å³", "elastic_dipole_eV": {"HSE06": [-14.2, -7.4, -7.4, 2.4, 1.0, 1.0], "DD-r²SCAN": [-14.0, -7.1, -7.1, 2.4, 1.1, 1.1], "r²SCAN": [-14.1, -7.0, -7.0, 2.3, 1.1, 1.1]}, "relaxation_volume_Å3": {"HSE06": -6.7, "DD-r²SCAN": -6.4, "r²SCAN": -6.6}, "slopes_of_the_formation_energy": {"meV_per_%_of_biaxial_strain": {"(0 0 1), (0 1 0)": {"HSE06": 166, "DD-r²SCAN": 164, "r²SCAN": 166}, "(1 0 0)": {"HSE06": 52, "DD-r²SCAN": 50, "r²SCAN": 50}}, "meV_per_%_of_strain_under_uniaxial_stress": {"[1 1 0], [1 0 1]": {"HSE06": 78, "DD-r²SCAN": 77, "r²SCAN": 78}, "[1 -1 0], [1 0 -1]": {"HSE06": 98, "DD-r²SCAN": 97, "r²SCAN": 98}, "[0 1 1]": {"HSE06": 5, "DD-r²SCAN": 4, "r²SCAN": 5}, "[0 1 -1]": {"HSE06": 50, "DD-r²SCAN": 49, "r²SCAN": 48}}}}, {"charge": -1, "net_spin_μB": 3, "structure_in_HSE06": {"point_group_within_0.04_Å": "m", "in_words": "One C has 4 C at 1.56 to 1.67 Å, and lies on a site of Si, which in the perfect crystal has 4 neighbours at a mean 1.88 Å. A site of Si, which in the perfect crystal has 4 neighbours at a mean 1.88 Å, is empty, with 3 C at 2.01 to 2.02 Å and 1 C at 2.21 Å from its middle. The host's other largest moves are C by 0.41 Å. The largest moments, in μB, are 0.58 on C, 0.46 on C, 0.46 on C and 0.45 on C.", "nearest_atoms_Å": ["C -1.10 1.10 -0.01", "C -0.27 0.27 -1.04", "C -2.07 2.07 -0.96", "C -2.04 0.12 0.96", "C -0.12 2.04 0.96", "C -0.05 -2.27 1.16", "C 2.27 0.05 1.16", "C 2.28 -2.28 -1.15"]}, "Bader_charges_and_volumes_in_HSE06": "C +0.10 e and 6.9 Å³", "elastic_dipole_eV": {"HSE06": [-9.4, -9.4, -14.1, -1.2, 1.2, -3.0], "DD-r²SCAN": [-9.0, -9.0, -13.9, -1.3, 1.3, -3.0], "r²SCAN": [-8.7, -8.7, -13.5, -1.2, 1.2, -2.8]}, "relaxation_volume_Å3": {"HSE06": -7.6, "DD-r²SCAN": -7.3, "r²SCAN": -7.3}, "relaxation_volume_with_the_Fermi_level_at_the_conduction_band_Å3": {"HSE06": -7.2, "DD-r²SCAN": -7.0, "r²SCAN": -6.9}, "slopes_of_the_formation_energy": {"meV_per_%_of_biaxial_strain": {"(0 0 1)": {"HSE06": 92, "DD-r²SCAN": 90, "r²SCAN": 87}, "(0 1 0), (1 0 0)": {"HSE06": 172, "DD-r²SCAN": 171, "r²SCAN": 166}}, "meV_per_%_of_strain_under_uniaxial_stress": {"[1 1 0]": {"HSE06": 77, "DD-r²SCAN": 75, "r²SCAN": 73}, "[1 -1 0]": {"HSE06": 21, "DD-r²SCAN": 20, "r²SCAN": 20}, "[1 0 -1], [0 1 1]": {"HSE06": 103, "DD-r²SCAN": 102, "r²SCAN": 99}, "[0 1 -1], [1 0 1]": {"HSE06": 79, "DD-r²SCAN": 79, "r²SCAN": 77}}}}], "levels": [{"transition": "(0/-1)", "above_the_valence_band_eV": {"HSE06": 1.5, "DD-r²SCAN": 1.7, "r²SCAN": 1.11}, "growth_of_its_distance_from_the_valence_band_meV_per_GPa": {"HSE06": -6, "DD-r²SCAN": -5, "r²SCAN": -4}, "growth_of_its_distance_from_the_conduction_band_meV_per_GPa": {"HSE06": 3, "DD-r²SCAN": 4, "r²SCAN": 1}}], "agreement_of_the_methods": "Each of the defect's volumes and slopes has 3 methods. Of the 15 that aren't close to zero, they agree on every sign, and their range is a median 4% of the largest size. They agree on the order of the charges' volumes.", "series_in_HSE06": {"hydrostatic_pressure": {"volume_change_%": [-1.5, 0.0, 1.5], "pressure_GPa": [3.59, 0.0, -3.38], "band_gap_eV": [2.214, 2.224, 2.232], "charge_0": {"change_in_formation_energy_meV": [-155, 0, 135], "mean_distance_from_C_to_its_4_nearest_C_Å": [1.63, 1.639, 1.648], "mean_distance_from_an_empty_site_of_Si_to_its_neighbours_Å": [2.071, 2.098, 2.125]}, "charge_-1": {"change_in_formation_energy_meV": [-175, 0, 155], "mean_distance_from_C_to_its_4_nearest_C_Å": [1.632, 1.641, 1.65], "mean_distance_from_an_empty_site_of_Si_to_its_neighbours_Å": [2.035, 2.061, 2.087]}, "(0/-1)_above_the_valence_band_eV": [1.478, 1.498, 1.518]}, "biaxial_strain_on_(0 0 1)_unless_another_is_named": {"strain_%": [-2.0, -1.0, 0.0, 1.0, 2.0], "stress_GPa": [-9.89, -4.78, 0.0, 4.47, 8.65], "volume_change_per_unit_strain": 1.33, "band_gap_eV": [2.02, 2.123, 2.224, 2.052, 1.89], "rise_of_the_valence_top_beyond_its_mean_slope_meV": [89, 42, 0, 77, 153], "what_spin–orbit_coupling_would_add_to_that_rise_meV": [-1, -1, 0, -5, -6], "charge_0": {"plane": ["(0 0 1)", "(0 0 1)", null, "(1 0 0)", "(1 0 0)"], "change_in_formation_energy_meV": [-424, -188, 0, 38, 53], "mean_distance_from_C_to_its_4_nearest_C_Å": [1.622, 1.63, 1.639, 1.646, 1.653], "mean_distance_from_an_empty_site_of_Si_to_its_neighbours_Å": [2.047, 2.073, 2.098, 2.121, 2.144]}, "charge_-1": {"plane": ["(0 1 0)", "(0 1 0)", null, "(0 0 1)", "(0 0 1)"], "change_in_formation_energy_meV": [-505, -232, 0, 0, -25], "mean_distance_from_C_to_its_4_nearest_C_Å": [1.624, 1.633, 1.641, 1.648, 1.655], "mean_distance_from_an_empty_site_of_Si_to_its_neighbours_Å": [2.017, 2.039, 2.061, 2.085, 2.11]}, "(0/-1)_above_the_valence_band_eV": [1.416, 1.454, 1.498, 1.46, 1.421]}, "uniaxial_stress_along_[1 1 0]_unless_another_is_named": {"strain_%": [-1.0, 0.0, 1.0], "stress_GPa": [-5.02, 0.0, 4.76], "volume_change_per_unit_strain": 0.7, "band_gap_eV": [2.122, 2.224, 2.128], "rise_of_the_valence_top_beyond_its_mean_slope_meV": [70, 0, 40], "what_spin–orbit_coupling_would_add_to_that_rise_meV": [-6, 0, -4], "charge_0": {"direction": ["[1 -1 0]", null, "[0 1 1]"], "change_in_formation_energy_meV": [-110, 0, -3], "mean_distance_from_C_to_its_4_nearest_C_Å": [1.635, 1.639, 1.641], "mean_distance_from_an_empty_site_of_Si_to_its_neighbours_Å": [2.084, 2.098, 2.111]}, "charge_-1": {"direction": ["[1 0 -1]", null, "[1 -1 0]"], "change_in_formation_energy_meV": [-183, 0, -27], "mean_distance_from_C_to_its_4_nearest_C_Å": [1.637, 1.641, 1.643], "mean_distance_from_an_empty_site_of_Si_to_its_neighbours_Å": [2.049, 2.061, 2.075]}, "(0/-1)_above_the_valence_band_eV": [1.426, 1.498, 1.474]}}, "run_times": ["r²SCAN relaxation and search for lower states of the perfect supercell, in the DFT code (256 atoms): 128 s on 8 vCPUs (AMD EPYC).", "r²SCAN relaxation, in the DFT code, 5 runs (255 atoms): 109 to 154 s each on 8 vCPUs (AMD EPYC 9755).", "HSE06 relaxation and search for lower states of the perfect supercell, in the DFT code (256 atoms): 32 s on one H200.", "HSE06 relaxation, in the DFT code, 4 runs (255 atoms): 14 to 15 s each on one H100.", "HSE06 relaxation and search for lower states, in the DFT code, 2 runs (255 atoms): 33 to 40 s each on one H100.", "HSE06 relaxations and searches for lower states under strain of the perfect supercell, in the DFT code, 6 runs (256 atoms): 43 to 83 s each on one H200.", "HSE06 relaxations and searches for lower states under strain, in the DFT code, 2 runs (255 atoms): 148 to 153 s each on one H100.", "HSE06 relaxations and searches for lower states under strain of the perfect supercell, in the DFT code (256 atoms): 42 s on one H100.", "DD-r²SCAN relaxation and search for lower states of the perfect supercell, in the DFT code (256 atoms): 35 s on one H200.", "DD-r²SCAN relaxation and search for lower states, in the DFT code, 2 runs (255 atoms): 42 to 46 s each on one H100.", "r²SCAN relaxation and search for lower states, in the DFT code, 2 runs (255 atoms): 487 to 544 s each on 8 vCPUs (AMD EPYC 9755)."]}